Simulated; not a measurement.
{"formula": "FrGdCdTe3", "space_group": "Cmcm", "property": "relaxed structure and formation energy", "method": {"name": "r²SCAN+rVV10", "program": "dft", "known_error": "On compounds with a large volume per atom in our tests, it missed measured formation enthalpies by 0.06 eV per atom and volumes by 1.7% on average."}, "notes": ["DFT took every step of the relaxation. No distortion of lower symmetry was looked for, except any that an order of spins or orbitals brings, so the crystal may be unstable against one.", "The values with spin–orbit coupling rest on a further run, with no atom moved and the spins started along c. All the others leave it out.", "The hull is built from a list of measured and predicted phases of these elements, in the same method. Most of those were relaxed by a learned potential and then loosely by DFT, which in a few left the potential's cell as it was.", "A label such as Te1 counts that element's sites, in the structure's order.", "Our list of phases has no other structure of this formula, so none was compared.", "Nearly all the compounds of Fr from which the hull is built are copies of like elements' compounds, so a missing competing phase is likelier than usual.", "Francium has no stable isotope, so this crystal is radioactive.", "Its gap is called direct or indirect in the zone of the magnetic cell, which is twice as large as the crystal's primitive cell and folds its bands.", "The gap in r²SCAN+rVV10 is typically 20 to 30% too narrow, by our tests.", "With spin–orbit coupling a gap in r²SCAN+rVV10 is usually too narrow, so it needn't be nearer the real one than the gap without.", "r²SCAN+rVV10 can choose the wrong magnetic order, or give one to a crystal that really has none."], "caution": "Some of these results are doubtful; see the notes after them.", "structure": {"cell": {"a": 4.527, "b": 17.049, "c": 11.861}, "sites": [["Fr", "4c", 0, 0.2529, 0.25], ["Gd", "4a", 0, 0, 0], ["Cd", "4c", 0, 0.541, 0.25], ["Te", "4c", 0, 0.938, 0.25], ["Te", "8f", 0, 0.3767, 0.5464]], "relaxed_in": "r²SCAN+rVV10", "before_relaxation": {"source": "a guess, made by putting other elements into another crystal's structure, with its cell estimated from like compounds, by learned potentials and a fit to DFT's volumes", "space_group": "Cmcm", "cell": {"a": 4.637, "b": 17.184, "c": 12.044}, "sites": [["Fr", "4c", 0, 0.252, 0.25], ["Gd", "4a", 0, 0, 0], ["Cd", "4c", 0, 0.5365, 0.25], ["Te", "4c", 0, 0.9353, 0.25], ["Te", "8f", 0, 0.3787, 0.5485]]}}, "values": {"formation_energy_eV_per_atom": -1.275, "energy_above_hull_meV_per_atom": 0, "band_gap_eV": 1.83, "gap_is_direct": false, "least_direct_gap_eV": 1.85, "density_g_per_cm3": 6.35, "volume_Å3_per_atom": 38.14, "magnetic_order": "antiferromagnetic", "kind_of_order_is_decided_in_this_method": true, "net_moment_μB_per_formula_unit": 0.0, "formation_energy_with_spin_orbit_eV_per_atom": -1.27, "band_gap_with_spin_orbit_eV": 1.45, "dimensions_of_bonding": 3, "is_polar": false, "nearest_neighbours_Å": {"Cd–Te": 2.79, "Gd–Te": 3.14, "Fr–Te": 3.88}, "neighbours": {"Fr": "8 Te (2 at 3.88, 4 at 3.98 and 2 at 4.10 Å)", "Gd": "6 Te (4 at 3.14 and 2 at 3.15 Å) [GdTe₆ octahedron, angles 87 to 93°]", "Cd": "4 Te (2 at 2.79 and 2 at 2.87 Å) [CdTe₄ tetrahedron, angles 104 to 120°]", "Te1": "2 Cd at 2.87 Å, 2 Gd at 3.15 Å and 2 Fr at 3.88 Å", "Te2": "1 Cd at 2.79 Å, 2 Gd at 3.14 Å and 3 Fr (2 at 3.98 and 1 at 4.10 Å)"}, "shortest_distances_of_other_pairs_Å": {"Gd–Cd": 3.8}, "lowest_mixture_of_other_formulas": [{"formula": "Fr2Cd3Te4", "space_group": "Ibam", "share_of_atoms": 0.5, "formation_energy_eV_per_atom": -0.849, "structure_is_by_analogy": true}, {"formula": "FrGd3Te5", "space_group": "Pnma", "share_of_atoms": 0.5, "formation_energy_eV_per_atom": -1.643, "structure_is_by_analogy": true}], "energy_above_that_mixture_meV_per_atom": -29}, "notes_on_the_results": {"notes": ["Through its 6 Te, Gd shares edges with 2 Gd and 4 Cd, and corners with 2 Gd (Gd–Te–Gd 141°). Through its 4 Te, Cd shares edges with 4 Gd, and corners with 2 Cd (Cd–Te–Cd 104°). That count leaves out Fr.", "The formation energy is relative to bcc Fr (a calculated form, as the solid has never been made), ferromagnetic hcp Gd, hcp Cd and trigonal Te.", "The relaxed crystal is itself among the listed phases, one built by analogy with a form of CsGdCdTe₃.", "Its band edges weren't searched for again with spin–orbit coupling, so its gap with that may be too wide."]}, "run_times": {"relaxation_and_ground_state": ["r²SCAN+rVV10 single point, 8 runs (spin-polarised): from 83 s (12 atoms, 24 k-points, light settings) to 3.3 min (24 atoms, 10 k-points, light settings) on 4 vCPUs (Intel Xeon), summing to 18 min.", "r²SCAN+rVV10 single point, 5 runs (24 atoms, spin-polarised, light settings): from 58 s (12 k-points) to 2.4 min (10 k-points) on 16 vCPUs (Intel Xeon), summing to 6.7 min.", "r²SCAN+rVV10 relaxation, 3 runs (spin-polarised): from 1.8 min (12 atoms, 96 k-points, 2 steps) to 6.3 min (24 atoms, 48 k-points, 3 steps) on 16 vCPUs (Intel Xeon), summing to 11 min.", "r²SCAN+rVV10 single point with band energies, 3 runs (24 atoms, spin-polarised): from 2.4 min (8 k-points, bands at 10 k-points) to 6.1 min (48 k-points, bands at 33 k-points) on 16 vCPUs (Intel Xeon), summing to 14 min.", "r²SCAN+rVV10+SOC single point with band energies (24 atoms, 8 k-points, bands at 10 k-points): 16 min on 16 vCPUs (Intel Xeon).", "Together these used 14 vCPU-hours."]}}